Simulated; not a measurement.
{"formula": "SrCuO2I", "space_group": "Cmcm", "property": "effective masses", "method": {"name": "r²SCAN without spin–orbit coupling or phonons, as the bare bands' conductivity masses, averaged over each edge's carriers at 300 K", "program": "The DFT code and BoltzTraP2 26.3.1"}, "notes": ["A carrier's mass is the harmonic mean over directions.", "The distance to the next band is the least at one k-point, among the states within 0.1 eV of the edge.", "Spin–orbit coupling on its heavy atoms can change the masses markedly.", "Values are capped at 50 mₑ. A heavier mass is only rough, and the interpolation's noise can make it far too light.", "Coordinates of k are in the reciprocal axes of the conventional cell.", "The remaining notes are on the crystal's structure and ground state.", "The ground state's two gaps alone don't show whether spin–orbit coupling has inverted the bands."], "caution": "Some of these results are doubtful; see the notes after them.", "values": {"electron_mass_mₑ": 1.7, "electron_masses_by_direction_mₑ": {"along c": 0.84, "along a": 1.6, "along b": "over 50"}, "electron_density_of_states_mass_mₑ": 5.8, "effective_density_of_conduction_states_at_300_K_per_cm3": 3.5e+20, "conduction_bottom_at": "near k = (0.45, 0.05, 0.45)", "distance_to_the_next_conduction_band_eV": 0.0, "hole_mass_mₑ": 0.81, "hole_masses_by_direction_mₑ": {"along a": 0.5, "along c": 0.59, "along b": "over 50"}, "hole_density_of_states_mass_mₑ": 5.6, "effective_density_of_valence_states_at_300_K_per_cm3": 3.3e+20, "valence_top_at": "zone-boundary point k = (0.5, 0.5, 0.5)", "distance_to_the_next_valence_band_eV": 0.0}, "structure": {"cell": {"a": 5.699, "b": 13.849, "c": 5.382}, "sites": [["Sr", "4c", 0, 0.1082, 0.25], ["Cu", "4c", 0, 0.4935, 0.25], ["O", "8e", 0.2831, 0, 0], ["I", "4c", 0, 0.747, 0.25]], "relaxed_in": "r²SCAN", "starting_structure": "a guess, made by putting other elements into another crystal's structure, and relaxing or resizing it with learned potentials"}, "ground_state": {"method": "r²SCAN", "program": "dft", "energy_above_hull_meV_per_atom": 1, "magnetic_order": "none"}, "notes_on_the_results": {"notes": ["Electrons, whose edge lies at a point near k = (0.45, 0.05, 0.45): 0.84 mₑ along c, 1.63 along a and 69 along b, with a harmonic mean of 1.65. Their density-of-states mass, with all bands and valleys, is 5.78 mₑ. At the edge's own wavevector, the next band lies 0.13 eV higher. Among the states within 0.1 eV of the edge, that vertical distance falls to zero.", "The valence band comes within 0.02 eV of its top at a point near k = (0.45, 0.05, 0.45) too.", "Holes, whose edge lies at the zone-boundary point k = (0.5, 0.5, 0.5): 0.50 mₑ along a, 0.59 along c and over 110 along b, with a harmonic mean of 0.81. Their band comes within 0.02 eV of that edge at a point near k = (0.45, 0.05, 0.45), where the gap counts as direct. Their density-of-states mass, with all bands and valleys, is 5.58 mₑ. Two bands meet at the edge, to within 5 meV.", "With spin–orbit coupling the valence top is at Γ, so the holes' masses may differ from these.", "The gap of these bands, 0.12 eV, is well under HSE06's with spin–orbit coupling, 0.86, so their edges may be other states than the real ones, or have other shapes.", "The remaining notes are on the crystal's structure and ground state.", "In r²SCAN, a gap as narrow as this crystal's is often half the real one, or less."], "on_the_method": {"known_error": "These bands' gap is far from HSE06's, which our tests don't cover, and a light band's mass can then be off by a factor of two or more."}}, "run_times": {"this_property": ["r²SCAN single point with band energies, 2 runs (10 atoms, 120 k-points): 14 s (bands at 2 k-points) and 26 s (bands at 58 k-points) on 4 vCPUs (Intel Xeon).", "r²SCAN single point with band energies, 5 runs (10 atoms, 120 k-points): from 6 s (bands at 254 k-points) to 21 s (bands at 320 k-points) on 16 vCPUs, summing to 60 s.", "BoltzTraP2, band interpolation and Boltzmann transport (10 atoms, 4 bands, 816 irreducible k-points): 31 s on 4 vCPUs (Intel Xeon).", "Together these used 21 vCPU-minutes."]}}